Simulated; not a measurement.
{"property": "ideal tensile strength", "host": "ZnO", "host_structure": "wurtzite", "load": "tension along [2 -1 -1 0]", "hydrostatic_pressure_GPa": 8, "series": ["The ideal strength of wurtzite ZnO in tension along [2 -1 -1 0], by pressure"], "definition": "The crystal is stretched along [2 -1 -1 0], which is z, with its atoms and the other five stresses relaxed. The x axis is along [0 0 0 1]. The pressure, which is negative in tension, is applied first and kept. Strains are from that state, and stresses are beyond it. The ideal strength is the first peak of the true stress against the engineering strain, along a path that keeps the cell's periodicity and the symmetry that the load leaves. It is an upper bound for a crystal with no defects, and real ones usually fail far below it.", "method": "r²SCAN, PBEsol and RPBE each relaxed the crystal and followed its own path, in VASP 6.6.1 (a patched build), in a cell of 4 atoms with 3,000 k-points and Gaussian smearing of 0.1 eV. All values are from plane waves to 600 eV and the PAW datasets Zn_GW and O_GW_new. Stresses were corrected for the basis's Pulay stress. An optimiser of ours relaxed whatever the load's symmetry leaves free, until what was left should change the stress by about 1% or 0.02 GPa, though a point, even the peak, can be some 6% high where the crystal is about to give way. The highest point was then nudged, within that symmetry, and relaxed again more tightly. A fall of under 2% or 0.03 GPa isn't counted as a peak. The peak is the highest calculated point, so its strain can be off by half a step, and its stress can be about 2% low. HSE06 is a single point at r²SCAN's peak, on 144 k-points. Its stress is the slope of its energy along that path, with r²SCAN's change to the finer mesh added, so it only estimates its own peak. The runs had no spin. r²SCAN's path was tested near its highest stress, and further back if it was unstable there. The test took the phonons by finite displacements (Phonopy), at the 8 wavevectors of a supercell of 32 atoms with 64 k-points, and long waves in every direction from the elastic constants under that stress. It misses instabilities at other wavevectors, and any that has healed by that strain. Wavevectors are in the conventional cell's reciprocal vectors. Gaps are those on the k-mesh. There is no spin–orbit coupling, zero-point motion or temperature.", "known_errors": "Values of this sort haven't been checked against measurements. In a sample of cases, a finer k-mesh with less smearing moved most peaks by under 1%, but several metals' by up to 7%. Where a curve pauses, the mesh can also decide whether that pause counts as the first peak, and so change the value severalfold. Single points in a second code, our DFT code, on the same structures gave most peak stresses within 2%, and all over 1 GPa within 6%. Where PBEsol's peak was estimated in the same way as HSE06's, as a test, it missed that functional's own by 1% at the median, but by over 10% in a few cases.", "peak_stress_GPa": {"r2SCAN": 10.0, "PBEsol": 10.6, "RPBE": 12.4, "HSE06": 12.5}, "agreement": "The methods span 2.5 GPa, or 22% of their mean size.", "strain_at_the_peak_percent": {"r2SCAN": 13.8, "PBEsol": 14.6, "RPBE": 16.2}, "how_the_path_ends": {"r2SCAN, PBEsol and RPBE": "The stress passes through a smooth peak."}, "earlier_instability": "In r²SCAN no tested phonon or long wave is clearly unstable at a strain of 13.1%, where the stress is 99% of its highest.", "unstrained_crystal": {"space_group": "P6_3mc (186)", "conventional_cell_to_which_the_indices_refer": {"r2SCAN": {"a_ang": 3.189, "c_ang": 5.132, "gamma": 120.0}, "PBEsol": {"a_ang": 3.178, "c_ang": 5.131, "gamma": 120.0}, "RPBE": {"a_ang": 3.255, "c_ang": 5.246, "gamma": 120.0}}, "structure_r2SCAN": {"cell_ang": [[0.0, 0.0, 3.189], [0.0, -2.762, -1.595], [5.132, 0.0, 0.0]], "atoms_ang": ["Zn -0.008 -1.841 0.000", "Zn 2.558 -0.921 1.595", "O 1.942 -1.841 0.000", "O 4.508 -0.921 1.595"]}}, "path_r2SCAN": {"columns": ["strain_percent", "stress_GPa", "enthalpy_meV_per_atom", "volume_change_percent", "strain_along_x_percent", "strain_along_y_percent", "the_Zn–O_bond_that_stretches_most_ang", "gap_eV"], "rows": ["0.0 | 0.02 | 0.0 | 0.0 | 0.0 | 0.0 | 1.942 | 1.3", "1.0 | 1.04 | 0.4 | 0.2 | -0.3 | -0.6 | 1.944 | 1.29", "2.5 | 2.44 | 2.2 | 0.3 | -0.8 | -1.4 | 1.947 | 1.27", "5.0 | 4.62 | 8.2 | 0.4 | -1.7 | -2.8 | 1.953 | 1.27", "7.5 | 6.65 | 17.7 | 0.2 | -2.6 | -4.3 | 1.959 | 1.27", "10.0 | 8.43 | 30.0 | -0.4 | -3.6 | -6.0 | 1.966 | 1.31", "12.5 | 9.6 | 44.4 | -1.4 | -4.9 | -7.8 | 1.974 | 1.37", "13.1 | 9.96 | 48.2 | -1.6 | -5.1 | -8.3 | 1.975 | 1.39", "13.8 | 10.0 | 52.0 | -2.0 | -5.5 | -8.9 | 1.978 | 1.42", "15.0 | 9.82 | 59.6 | -2.9 | -6.5 | -9.7 | 1.983 | 1.48", "17.5 | 7.21 | 72.8 | -5.8 | -9.3 | -11.6 | 1.997 | 1.69"]}, "tests_of_stability_r2SCAN": {"columns": ["strain_percent", "lowest_phonon", "stiffness_of_the_softest_long_wave_GPa"], "rows": ["13.1 | 1.86 THz at q = (0.5, 0, 0) | 9.0"]}, "path_PBEsol_strain_percent_and_stress_GPa": "0.0 -0.01; 1.0 0.97; 2.5 2.36; 5.0 4.59; 7.5 6.73; 10.0 8.68; 12.5 10.1; 14.2 10.5; 14.6 10.6; 15.0 10.6; 15.3 10.5; 15.6 10.2; 16.2 9.76; 17.5 -9.94", "path_RPBE_strain_percent_and_stress_GPa": "0.0 -0.06; 1.0 1.01; 2.5 2.52; 5.0 4.97; 7.5 7.24; 10.0 9.32; 12.5 11.0; 15.0 12.2; 16.2 12.4; 17.5 12.2", "at_the_highest_stress_r2SCAN": {"space_group": "Cmc2_1 (36)", "stresses_xx_yy_zz_yz_xz_xy_GPa_tension_positive": [-0.01, -0.01, 10.0, 0.0, 0.0, 0.0], "bonds_in_the_cell_with_their_lengths_unstrained_and_here_ang": ["2 Zn–O: 1.94 to 1.98", "2 Zn–O: 1.95 to 1.98", "4 Zn–O: 1.94 to 1.96"], "structure": {"cell_ang": [[0.0, 0.0, 3.628], [0.0, -2.517, -1.814], [4.851, 0.0, 0.0]], "atoms_ang": ["Zn -0.074 -1.600 0.000", "Zn 2.352 -0.917 1.814", "O 1.903 -1.509 0.000", "O 4.328 -1.009 1.814"]}}, "gaps_there_on_HSE06's_mesh_eV": {"HSE06": 2.63, "r2SCAN": 1.42}, "run_times": ["r²SCAN relaxation of the crystal, in VASP, 2 runs (4 atoms): 205 to 609 s each on 16 vCPUs (AMD EPYC, Intel Xeon).", "r²SCAN relaxations along the path, in VASP, 2 runs (4 atoms): 1,200 to 1,218 s each on 16 vCPUs (AMD EPYC).", "HSE06 single point at the peak, in VASP (4 atoms): 671 s on 32 vCPUs (AMD EPYC).", "r²SCAN single point at the peak, in VASP (4 atoms): 24 s on 16 vCPUs (Intel Xeon).", "r²SCAN phonons and stiffness of the unstrained crystal, in VASP (32 atoms): 4,024 s on 32 vCPUs (AMD EPYC).", "r²SCAN phonons and stiffness of the strained crystal, in VASP (32 atoms): 4,117 s on 32 vCPUs (AMD EPYC).", "PBEsol relaxation of the crystal, in VASP (4 atoms): 72 s on 16 vCPUs (AMD EPYC).", "PBEsol relaxations along the path, in VASP, 2 runs (4 atoms): 414 to 1,259 s each on 16 vCPUs (AMD EPYC).", "RPBE relaxation of the crystal, in VASP (4 atoms): 94 s on 16 vCPUs (AMD EPYC).", "RPBE relaxations along the path, in VASP (4 atoms): 957 s on 16 vCPUs (AMD EPYC)."]}